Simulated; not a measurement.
{"series": "On AgCl(100), one Ag atom takes one PMe₃ after another", "what_changes": "their number", "about": "These values are gathered from the members' own records, and the series may have further members that aren't given here. A pair of members is compared in the methods that have both. The methods disagree on it if two put it in opposite orders, each by more than any stated margin, and it's otherwise too close to tell if one is within that margin. Signs are counted likewise. A percentage is null where the mean size is within the margin. Agreement between methods doesn't show that they're right.", "quantities": [{"quantity": "the energy to take up the last ligand, in eV", "methods_and_checks": ["A model of a step in thermal atomic layer etching. Materials and reagents are varied systematically, so this pair needn't be a known or workable etch. Each value is the energy of its equation's right side less the left, so a large positive one is a very unfavourable step. What isn't in square brackets is a gas. Each gas is the one written molecule, though some would condense or form dimers, as those of Al and Ga do strongly. Plane-wave PAW DFT, with no zero-point terms. Learned potentials proposed the structures, r²SCAN+rVV10 converged them, and any other method is a single point on those. RPBE has no dispersion term, so can put a state that dispersion binds, as it does a large adsorbed molecule, far too high. This sort of step hasn't been checked against measurements on surfaces. With two or more ligands on the atom, one search alone can miss a far lower form. "], "members": [{"member": "1", "note": "[surface] + PMe₃ → [Ag with 1 PMe₃]. PMe₃ is trimethylphosphine. As it relaxed in r²SCAN+rVV10, the slab sheared. Every Ag now has another at about 3.1 Å, against 3.9 in the crystal, so this may not be the real face. Its own record lists a doubt.", "r²SCAN+rVV10": -1.47, "HSE06-D3(BJ)": -1.48, "rev-vdW-DF2": -1.32, "RPBE": -0.32, "ωB97M-V": -1.32}, {"member": "2", "note": "[Ag with 1 PMe₃] + PMe₃ → [Ag with 2 PMe₃]. On the surface AgP₂C₆H₁₈ is held as a cation, with a Bader charge of +0.8. With 2 PMe₃, the Ag atom has moved 4.3 Å from its site, and is already partly removed. PMe₃ is trimethylphosphine. By a learned potential, the surface with 2 PMe₃ on its Ag atom is metastable by about 0.5 eV. As it relaxed in r²SCAN+rVV10, the slab sheared. Every Ag now has another at about 3.1 Å, against 3.9 in the crystal, so this may not be the real face. Its own record lists a doubt.", "r²SCAN+rVV10": -0.82, "HSE06-D3(BJ)": -0.84, "rev-vdW-DF2": -0.83, "RPBE": -0.46, "ωB97M-V": -0.68}], "agreement": {"margin": 0.03, "all methods but RPBE": {"on_each_member's_sign": {"agree": 2, "disagree": 0}, "on_each_pair's_order": {"agree": 1, "disagree": 0}}, "all methods": {"on_each_member's_sign": {"agree": 2, "disagree": 0}, "on_each_pair's_order": {"agree": 0, "disagree": 1}}, "HSE06-D3(BJ) against r²SCAN+rVV10": {"on_each_member's_sign": {"agree": 2, "disagree": 0}, "on_each_pair's_order": {"agree": 1, "disagree": 0}, "mean_difference": -0.015, "mean_absolute_difference_as_percent_of_the_mean_size": 1.3, "mean_absolute_difference_in_changes_between_members_as_percent_of_their_mean_size": 1.5}, "rev-vdW-DF2 against r²SCAN+rVV10": {"on_each_member's_sign": {"agree": 2, "disagree": 0}, "on_each_pair's_order": {"agree": 1, "disagree": 0}, "mean_difference": 0.07, "mean_absolute_difference_as_percent_of_the_mean_size": 7.0, "mean_absolute_difference_in_changes_between_members_as_percent_of_their_mean_size": 24.6}, "ωB97M-V against r²SCAN+rVV10": {"on_each_member's_sign": {"agree": 2, "disagree": 0}, "on_each_pair's_order": {"agree": 1, "disagree": 0}, "mean_difference": 0.145, "mean_absolute_difference_as_percent_of_the_mean_size": 12.7, "mean_absolute_difference_in_changes_between_members_as_percent_of_their_mean_size": 1.5}, "RPBE against r²SCAN+rVV10": {"on_each_member's_sign": {"agree": 2, "disagree": 0}, "on_each_pair's_order": {"agree": 0, "disagree": 1}, "mean_difference": 0.755, "mean_absolute_difference_as_percent_of_the_mean_size": 65.9, "mean_absolute_difference_in_changes_between_members_as_percent_of_their_mean_size": 121.5}}}, {"quantity": "the energy for the atom to leave with its ligands, in eV", "methods_and_checks": ["A model of a step in thermal atomic layer etching. Materials and reagents are varied systematically, so this pair needn't be a known or workable etch. Each value is the energy of its equation's right side less the left, so a large positive one is a very unfavourable step. What isn't in square brackets is a gas. Each gas is the one written molecule, though some would condense or form dimers, as those of Al and Ga do strongly. Plane-wave PAW DFT, with no zero-point terms. Learned potentials proposed the structures, r²SCAN+rVV10 converged them, and any other method is a single point on those. RPBE has no dispersion term, so can put a state that dispersion binds, as it does a large adsorbed molecule, far too high. This sort of step hasn't been checked against measurements on surfaces. With two or more ligands on the atom, one search alone can miss a far lower form. "], "members": [{"member": "1", "note": "[Ag with 1 PMe₃] → [vacancy] + AgCl(PMe₃). As it relaxed in r²SCAN+rVV10, the slab sheared. Every Ag now has another at about 3.1 Å, against 3.9 in the crystal, so this may not be the real face. Its own record lists a doubt.", "r²SCAN+rVV10": 2.4, "HSE06-D3(BJ)": 2.41, "rev-vdW-DF2": 1.75, "RPBE": -0.35, "ωB97M-V": 2.66}, {"member": "2", "note": "[Ag with 2 PMe₃] → [vacancy] + AgCl(PMe₃)₂. On the surface AgP₂C₆H₁₈ is held as a cation, with a Bader charge of +0.8. With 2 PMe₃, the Ag atom has moved 4.3 Å from its site, and is already partly removed. By a learned potential, the surface with 2 PMe₃ on its Ag atom is metastable by about 0.5 eV. As it relaxed in r²SCAN+rVV10, the slab sheared. Every Ag now has another at about 3.1 Å, against 3.9 in the crystal, so this may not be the real face. Its own record lists a doubt.", "r²SCAN+rVV10": 2.5, "HSE06-D3(BJ)": 2.56, "rev-vdW-DF2": 2.01, "RPBE": -0.09, "ωB97M-V": 2.69}], "agreement": {"margin": 0.03, "all methods but RPBE": {"on_each_member's_sign": {"agree": 2, "disagree": 0}, "on_each_pair's_order": {"agree": 0, "disagree": 0, "too_close_to_tell": 1}}, "all methods": {"on_each_member's_sign": {"agree": 0, "disagree": 2}, "on_each_pair's_order": {"agree": 0, "disagree": 0, "too_close_to_tell": 1}}, "HSE06-D3(BJ) against r²SCAN+rVV10": {"on_each_member's_sign": {"agree": 2, "disagree": 0}, "on_each_pair's_order": {"agree": 1, "disagree": 0}, "mean_difference": 0.035, "mean_absolute_difference_as_percent_of_the_mean_size": 1.4, "mean_absolute_difference_in_changes_between_members_as_percent_of_their_mean_size": 50.0}, "rev-vdW-DF2 against r²SCAN+rVV10": {"on_each_member's_sign": {"agree": 2, "disagree": 0}, "on_each_pair's_order": {"agree": 1, "disagree": 0}, "mean_difference": -0.57, "mean_absolute_difference_as_percent_of_the_mean_size": 23.3, "mean_absolute_difference_in_changes_between_members_as_percent_of_their_mean_size": 160.0}, "ωB97M-V against r²SCAN+rVV10": {"on_each_member's_sign": {"agree": 2, "disagree": 0}, "on_each_pair's_order": {"agree": 0, "disagree": 0, "too_close_to_tell": 1}, "mean_difference": 0.225, "mean_absolute_difference_as_percent_of_the_mean_size": 9.2, "mean_absolute_difference_in_changes_between_members_as_percent_of_their_mean_size": 70.0}, "RPBE against r²SCAN+rVV10": {"on_each_member's_sign": {"agree": 0, "disagree": 2}, "on_each_pair's_order": {"agree": 1, "disagree": 0}, "mean_difference": -2.67, "mean_absolute_difference_as_percent_of_the_mean_size": 109.0, "mean_absolute_difference_in_changes_between_members_as_percent_of_their_mean_size": 160.0}}}, {"quantity": "the energy of the whole removal from this site, in eV", "methods_and_checks": ["A model of a step in thermal atomic layer etching. Materials and reagents are varied systematically, so this pair needn't be a known or workable etch. Each value is the energy of its equation's right side less the left, so a large positive one is a very unfavourable step. What isn't in square brackets is a gas. Each gas is the one written molecule, though some would condense or form dimers, as those of Al and Ga do strongly. Plane-wave PAW DFT, with no zero-point terms. Learned potentials proposed the structures, r²SCAN+rVV10 converged them, and any other method is a single point on those. RPBE has no dispersion term, so can put a state that dispersion binds, as it does a large adsorbed molecule, far too high. This sort of step hasn't been checked against measurements on surfaces. With two or more ligands on the atom, one search alone can miss a far lower form. "], "members": [{"member": "1", "note": "[surface] + PMe₃ → [vacancy] + AgCl(PMe₃). As it relaxed in r²SCAN+rVV10, the slab sheared. Every Ag now has another at about 3.1 Å, against 3.9 in the crystal, so this may not be the real face. Its own record lists a doubt.", "r²SCAN+rVV10": 0.94, "HSE06-D3(BJ)": 0.94, "rev-vdW-DF2": 0.43, "RPBE": -0.66, "ωB97M-V": 1.34}, {"member": "2", "note": "[surface] + 2 PMe₃ → [vacancy] + AgCl(PMe₃)₂. As it relaxed in r²SCAN+rVV10, the slab sheared. Every Ag now has another at about 3.1 Å, against 3.9 in the crystal, so this may not be the real face. Its own record lists a doubt.", "r²SCAN+rVV10": 0.21, "HSE06-D3(BJ)": 0.24, "rev-vdW-DF2": -0.15, "RPBE": -0.86, "ωB97M-V": 0.68}], "agreement": {"margin": 0.03, "all methods but RPBE": {"on_each_member's_sign": {"agree": 1, "disagree": 1}, "on_each_pair's_order": {"agree": 1, "disagree": 0}}, "all methods": {"on_each_member's_sign": {"agree": 0, "disagree": 2}, "on_each_pair's_order": {"agree": 1, "disagree": 0}}, "HSE06-D3(BJ) against r²SCAN+rVV10": {"on_each_member's_sign": {"agree": 2, "disagree": 0}, "on_each_pair's_order": {"agree": 1, "disagree": 0}, "mean_difference": 0.015, "mean_absolute_difference_as_percent_of_the_mean_size": 2.6, "mean_absolute_difference_in_changes_between_members_as_percent_of_their_mean_size": 4.1}, "rev-vdW-DF2 against r²SCAN+rVV10": {"on_each_member's_sign": {"agree": 1, "disagree": 1}, "on_each_pair's_order": {"agree": 1, "disagree": 0}, "mean_difference": -0.435, "mean_absolute_difference_as_percent_of_the_mean_size": 75.7, "mean_absolute_difference_in_changes_between_members_as_percent_of_their_mean_size": 20.5}, "ωB97M-V against r²SCAN+rVV10": {"on_each_member's_sign": {"agree": 2, "disagree": 0}, "on_each_pair's_order": {"agree": 1, "disagree": 0}, "mean_difference": 0.435, "mean_absolute_difference_as_percent_of_the_mean_size": 75.7, "mean_absolute_difference_in_changes_between_members_as_percent_of_their_mean_size": 9.6}, "RPBE against r²SCAN+rVV10": {"on_each_member's_sign": {"agree": 0, "disagree": 2}, "on_each_pair's_order": {"agree": 1, "disagree": 0}, "mean_difference": -1.33, "mean_absolute_difference_as_percent_of_the_mean_size": 232.2, "mean_absolute_difference_in_changes_between_members_as_percent_of_their_mean_size": 72.6}}}, {"quantity": "the energy of the whole removal from the bulk crystal, in eV", "methods_and_checks": ["A model of a step in thermal atomic layer etching. Materials and reagents are varied systematically, so this pair needn't be a known or workable etch. Each value is the energy of its equation's right side less the left, so a large positive one is a very unfavourable step. What isn't in square brackets is a gas. Each gas is the one written molecule, though some would condense or form dimers, as those of Al and Ga do strongly. Plane-wave PAW DFT, with no zero-point terms. Learned potentials proposed the structures, r²SCAN+rVV10 converged them, and any other method is a single point on those. RPBE has no dispersion term, so can put a state that dispersion binds, as it does a large adsorbed molecule, far too high. This sort of step hasn't been checked against measurements on surfaces. With two or more ligands on the atom, one search alone can miss a far lower form. "], "members": [{"member": "1", "note": "[Ag's share of the crystal] + PMe₃ → AgCl(PMe₃). Its own record lists a doubt.", "r²SCAN+rVV10": 0.38, "HSE06-D3(BJ)": 0.47, "rev-vdW-DF2": 0.1, "RPBE": -0.6, "ωB97M-V": 0.56}, {"member": "2", "note": "[Ag's share of the crystal] + 2 PMe₃ → AgCl(PMe₃)₂. Its own record lists a doubt.", "r²SCAN+rVV10": -0.35, "HSE06-D3(BJ)": -0.23, "rev-vdW-DF2": -0.48, "RPBE": -0.8, "ωB97M-V": -0.1}], "agreement": {"margin": 0.03, "all methods but RPBE": {"on_each_member's_sign": {"agree": 2, "disagree": 0}, "on_each_pair's_order": {"agree": 1, "disagree": 0}}, "all methods": {"on_each_member's_sign": {"agree": 1, "disagree": 1}, "on_each_pair's_order": {"agree": 1, "disagree": 0}}, "HSE06-D3(BJ) against r²SCAN+rVV10": {"on_each_member's_sign": {"agree": 2, "disagree": 0}, "on_each_pair's_order": {"agree": 1, "disagree": 0}, "mean_difference": 0.105, "mean_absolute_difference_as_percent_of_the_mean_size": 28.8, "mean_absolute_difference_in_changes_between_members_as_percent_of_their_mean_size": 4.1}, "rev-vdW-DF2 against r²SCAN+rVV10": {"on_each_member's_sign": {"agree": 2, "disagree": 0}, "on_each_pair's_order": {"agree": 1, "disagree": 0}, "mean_difference": -0.205, "mean_absolute_difference_as_percent_of_the_mean_size": 56.2, "mean_absolute_difference_in_changes_between_members_as_percent_of_their_mean_size": 20.5}, "ωB97M-V against r²SCAN+rVV10": {"on_each_member's_sign": {"agree": 2, "disagree": 0}, "on_each_pair's_order": {"agree": 1, "disagree": 0}, "mean_difference": 0.215, "mean_absolute_difference_as_percent_of_the_mean_size": 58.9, "mean_absolute_difference_in_changes_between_members_as_percent_of_their_mean_size": 9.6}, "RPBE against r²SCAN+rVV10": {"on_each_member's_sign": {"agree": 1, "disagree": 1}, "on_each_pair's_order": {"agree": 1, "disagree": 0}, "mean_difference": -0.715, "mean_absolute_difference_as_percent_of_the_mean_size": 195.9, "mean_absolute_difference_in_changes_between_members_as_percent_of_their_mean_size": 72.6}}}]}